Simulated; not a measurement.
{"material": "Pca2₁ HfO₂(100) on Cmcm MgTi₂O₅(110)", "family": "junctions of semiconductors and insulators", "design": {"substrate": "MgTi2O5", "film": "HfO2 Pca2_1", "fit": 1}, "method": "One abrupt interface between two stoichiometric slabs in vacuum, at 0 K, with the film strained to the substrate. Indices are on the axes of each space group's standard setting. Each crystal was relaxed beforehand in r²SCAN+rVV10 in VASP. The learned potential PET-MAD ranked its faces and endings, and with D3 chose the arrangement, and but for magnetic metals and some other magnets set the film's thinning and inner displacements and each slab's far face, which DFT holds as they are. r²SCAN+rVV10 in our DFT code (PAW, 480 eV, dipole correction) relaxed up to 6 Å on each side of the interface, and the same atoms of each slab alone, for up to three pairs of endings. The values are those of the pair with the highest work of separation less the cost of its two cuts, which is the potential's less what the bare slabs gain in DFT. Band edges are those of the unstrained bulk crystals in HSE06, plus any spin–orbit shift from r²SCAN in VASP, lined up by the atoms' potentials in each slab's middle, and followed to the interface along any field there.", "check_against_measurements": {"summary": "The valence offsets were compared with published measurements on 103 pairs, whatever face was measured, and the conduction offsets on 40, many of them derived from measured gaps. They were 0.91 and 0.93 eV off (root mean square). Half of the valence offsets were within 0.38 eV, but 19 missed by over 1 eV, and the worst by 3.9 eV. Sorted afterwards, those with a face that is said to be made neutral by a partly filled plane, or with a warning of a field, did no better than predicting no change, and those with a gap of over 6 eV were about 1.2 eV off. The work and the dipole are unchecked. About a fifth of the library was added after this comparison: most of its magnets, ordered alloys and semimetals, every crystal of over 24 atoms, and those with Pr, Nd or a noble gas.", "properties": {"valence offset": {"bar": "missed, with a mean error in a change of 0.92 eV, against a bar of 0.35 and 1.76 for predicting no change", "least_change_taken_as_resolved": "0.95 eV"}, "conduction offset": {"bar": "missed, with a mean error in a change of 0.70 eV, against a bar of 0.35 and 1.42 for predicting no change", "least_change_taken_as_resolved": "0.95 eV"}}}, "known_limit": "Our DFT code often warns that a k-mesh, which is shifted off Γ, lacks the crystal's symmetry. For 107 bulk crystals with that warning, the HSE06 gaps were within 0.1 eV of VASP's. Its effect on the slabs is untested.", "warnings": ["Nothing tests how far the two crystals would react in time, or whether this interface could be grown. Other faces, endings or oxygen contents can give very different values."], "caution": "Some of these results are doubtful; see the notes after them.", "substrate": {"formula": "MgTi2O5", "space_group": "Cmcm", "lattice_lengths_A": [3.732, 9.705, 9.969], "face": "(110)", "cells_in_the_ending": 1, "outer_planes_before_relaxing": "O₂, MgTi₂O at 0.5 Å, O₂ at 0.9 Å, O₂ at 1.3 Å", "on_the_relaxed_bare_face": "each element's outermost atom lies at a depth of 0.0 Å for O, 0.4 Å for Mg and 0.7 Å for Ti", "hse06_gap_eV": 4.45, "r2scan_rvv10_gap_without_spin_orbit_coupling_eV": 3.23, "spin_orbit_coupling_included": false, "bare_ionisation_energy_eV": 7.73, "bare_electron_affinity_eV": 3.28}, "film": {"formula": "HfO2", "space_group": "Pca2_1", "lattice_lengths_A": [5.223, 5.015, 5.037], "face": "(100)", "cells_in_the_ending": 1, "outer_planes_before_relaxing": "O, O at 0.5 Å, Hf at 1.1 Å, Hf at 1.4 Å (the cut goes through a plane of O₂, and leaves it partly filled, with O)", "on_the_relaxed_bare_face": "each element's outermost atom lies at a depth of 0.0 Å for O and 0.9 Å for Hf", "note": "The lattice lengths are the unstrained crystal's, and the bare levels the strained film's.", "hse06_gap_eV": 6.04, "r2scan_rvv10_gap_without_spin_orbit_coupling_eV": 4.95, "spin_orbit_coupling_included": true, "bare_ionisation_energy_eV": 8.85, "bare_electron_affinity_eV": 2.8}, "fit": "2 cells of HfO₂(100) on 1 of MgTi₂O₅(110), with [001] along [1-10], in 51.8 Å² and 180 atoms; the film is strained by +3.2% and −0.6% in the plane and −0.5% along its normal", "values": {"valence_offset_eV": 0.02, "conduction_offset_eV": 1.61, "work_of_separation_J_per_m2": 1.58, "shortest_distance_across_A": 1.88, "interface_dipole_eV": 1.13, "alignment": "between types I and II, as the two valence edges are nearly level"}, "standard_errors": {}, "definitions": {"valence_offset_eV": "The film's valence edge less the substrate's.", "conduction_offset_eV": "The film's conduction edge less the substrate's.", "work_of_separation_J_per_m2": "The energy to part the interface into two relaxed slabs, with the film still strained.", "shortest_distance_across_A": "The shortest distance between an atom of the substrate and one of the film.", "interface_dipole_eV": "How far joining raises the film's levels against the substrate's, from where a common vacuum level puts them."}, "search": ["the learned potential PET-MAD, with D3's dispersion, relaxed 32 placings, and has a work of separation of 1.57 J/m² for this one", "MgTi₂O₅ ends, before relaxing and in one cell of its face, in O₂, MgTi₂O at 0.5 Å, O₂ at 0.9 Å, O₂ at 1.3 Å", "HfO₂ ends, before relaxing and in one cell of its face, in O, O at 0.5 Å, Hf at 1.1 Å, Hf at 1.4 Å (the cut goes through a plane of O₂, and leaves it partly filled, with O)"], "other_endings": [], "bonding": "shortest distance across 1.88 Å (O–Ti, the film's atom first); contacts within 1.17 times their covalent radii and 0.7 Å of both atoms' shortest: O–Ti 3.9 per nm² at 1.88–1.91 Å, O–Mg 1.9 per nm² at 2.07 Å, Hf–O 7.7 per nm² at 2.17–2.45 Å", "structure": {"cell_A": [[5.199, 0.0, 0.0], [0.0, 9.969, 0.0], [0.0, 0.0, 51.84]], "symbols": "O O O Mg Ti Ti O O O O Ti Ti Mg O O O O O O Mg Ti Ti O O O O Ti Ti Mg O O O O O O Mg Ti Ti O O O O Ti Ti Mg O O O O O O Mg Ti Ti O O O O Ti Ti Mg O O O O O O Mg Ti Ti O O O O Ti Ti Mg O O O O O O Mg Ti Ti O O O O Ti Ti Mg O O O O O Hf Hf O O O O Hf Hf O O O O Hf Hf O O O O Hf Hf O O O O Hf Hf O O O O Hf Hf O O O O Hf Hf O O O O Hf Hf O O O O Hf Hf O O O O Hf Hf O O O O Hf Hf O O O O Hf Hf O O O O Hf Hf O O O O Hf Hf O O", "substrate_atoms": 96, "positions_from_the_learned_potential_A": [[4.05, 9.41, 6.75], [4.04, 5.54, 6.75], [4.89, 2.49, 6.97], [4.97, 7.48, 7.15], [0.21, 4.3, 7.43], [0.21, 0.69, 7.43], [1.19, 8.85, 7.41], [1.19, 6.1, 7.4], [1.95, 1.11, 7.95], [1.95, 3.88, 7.95], [2.77, 5.63, 8.13], [2.77, 9.32, 8.13], [3.24, 2.49, 8.48], [3.5, 7.48, 8.53], [4.42, 0.7, 8.94], [4.42, 4.29, 8.94], [2.53, 9.38, 10.16], [2.53, 5.58, 10.16], [3.37, 2.49, 10.53], [3.56, 7.48, 10.55], [4.14, 4.32, 10.86], [4.14, 0.66, 10.86], [4.94, 8.84, 11.1], [4.94, 6.11, 11.1], [0.56, 1.13, 11.5], [0.56, 3.86, 11.5], [1.36, 5.65, 11.73], [1.36, 9.3, 11.73], [1.94, 2.49, 11.95], [2.13, 7.48, 12.03], [3.0, 0.62, 12.36], [3.0, 4.36, 12.36], [1.18, 9.35, 13.66], [1.18, 5.61, 13.66], [2.04, 2.49, 13.99], [2.24, 7.48, 14.07], [2.81, 4.32, 14.29], [2.81, 0.67, 14.29], [3.59, 8.84, 14.59], [3.59, 6.12, 14.59], [4.44, 1.13, 14.91], [4.44, 3.85, 14.91], [0.03, 5.65, 15.21], [0.03, 9.3, 15.21], [0.6, 2.49, 15.44], [0.79, 7.48, 15.51], [1.66, 0.62, 15.84], [1.66, 4.36, 15.84], [5.04, 9.35, 17.14], [5.04, 5.61, 17.14], [0.7, 2.49, 17.47], [0.9, 7.48, 17.55], [1.47, 4.32, 17.77], [1.47, 0.67, 17.77], [2.25, 8.84, 18.07], [2.25, 6.12, 18.07], [3.1, 1.13, 18.4], [3.1, 3.85, 18.4], [3.89, 5.65, 18.7], [3.89, 9.3, 18.7], [4.46, 2.49, 18.92], [4.65, 7.48, 18.99], [0.32, 0.62, 19.33], [0.32, 4.36, 19.33], [3.7, 9.35, 20.62], [3.7, 5.61, 20.62], [4.56, 2.49, 20.96], [4.76, 7.48, 21.03], [0.15, 4.3, 21.26], [0.12, 0.68, 21.27], [0.9, 8.85, 21.57], [0.93, 6.11, 21.54], [1.76, 1.14, 21.87], [1.78, 3.85, 21.86], [2.55, 5.65, 22.15], [2.54, 9.32, 22.17], [3.13, 2.5, 22.41], [3.29, 7.46, 22.5], [4.17, 0.67, 22.81], [4.22, 4.34, 22.8], [2.36, 9.42, 24.06], [2.34, 5.43, 24.09], [3.22, 2.59, 24.47], [3.47, 7.49, 24.54], [3.94, 4.42, 24.73], [3.97, 0.66, 24.77], [4.74, 8.9, 25.0], [4.89, 6.09, 24.72], [0.42, 1.19, 25.27], [0.27, 3.8, 25.77], [1.21, 5.76, 25.66], [1.23, 9.35, 25.6], [1.81, 2.5, 25.79], [1.78, 7.5, 25.73], [2.78, 0.54, 26.32], [3.11, 4.92, 26.44], [3.72, 4.9, 45.09], [0.95, 2.36, 44.91], [2.38, 1.09, 44.2], [4.91, 3.66, 43.99], [3.33, 2.58, 43.31], [1.13, 9.91, 43.12], [3.7, 9.95, 42.51], [0.64, 2.61, 42.2], [2.32, 3.72, 41.61], [4.87, 1.11, 41.26], [3.11, 2.1, 40.7], [1.02, 4.73, 40.32], [3.6, 4.72, 39.96], [0.46, 2.07, 39.51], [2.3, 1.08, 38.98], [4.9, 3.75, 38.63], [3.07, 2.74, 38.1], [1.01, 0.11, 37.6], [3.61, 0.11, 37.42], [0.47, 2.74, 36.92], [2.3, 3.75, 36.38], [4.9, 1.08, 36.03], [3.05, 2.07, 35.51], [1.0, 4.71, 35.0], [3.6, 4.71, 34.82], [0.46, 2.07, 34.31], [2.3, 1.08, 33.78], [4.9, 3.75, 33.43], [3.07, 2.74, 32.9], [1.06, 0.06, 32.48], [3.63, 0.11, 32.1], [0.44, 2.78, 31.62], [2.3, 3.74, 31.18], [4.71, 1.22, 30.76], [2.98, 2.19, 30.14], [1.34, 4.95, 29.93], [3.89, 4.87, 29.32], [0.34, 2.24, 28.69], [2.07, 1.07, 28.41], [4.58, 3.77, 27.76], [2.88, 2.7, 27.53], [0.81, 9.58, 27.46], [3.72, 9.88, 45.09], [0.95, 7.34, 44.91], [2.38, 6.08, 44.2], [4.91, 8.64, 43.99], [3.33, 7.56, 43.31], [1.13, 4.93, 43.12], [3.7, 4.96, 42.51], [0.64, 7.59, 42.2], [2.32, 8.7, 41.61], [4.87, 6.1, 41.26], [3.11, 7.08, 40.7], [1.02, 9.72, 40.32], [3.6, 9.71, 39.96], [0.46, 7.06, 39.51], [2.3, 6.07, 38.98], [4.9, 8.74, 38.63], [3.07, 7.73, 38.1], [1.01, 5.09, 37.6], [3.61, 5.09, 37.42], [0.47, 7.73, 36.92], [2.3, 8.73, 36.38], [4.9, 6.07, 36.03], [3.05, 7.06, 35.51], [1.0, 9.69, 35.0], [3.6, 9.69, 34.82], [0.46, 7.06, 34.31], [2.3, 6.07, 33.78], [4.9, 8.74, 33.43], [3.07, 7.73, 32.9], [1.04, 5.04, 32.47], [3.66, 5.09, 32.11], [0.56, 7.65, 31.83], [2.2, 8.69, 31.13], [5.07, 6.02, 30.84], [3.59, 7.34, 30.17], [0.91, 0.0, 29.97], [3.46, 9.83, 29.4], [1.11, 7.42, 29.43], [2.46, 6.15, 28.49], [4.8, 8.51, 28.64], [3.67, 7.43, 27.54], [0.77, 5.54, 27.47]], "relaxed_positions_A": [[4.05, 9.41, 6.75], [4.04, 5.54, 6.75], [4.89, 2.49, 6.97], [4.97, 7.48, 7.15], [0.21, 4.3, 7.43], [0.21, 0.69, 7.43], [1.19, 8.85, 7.41], [1.19, 6.1, 7.4], [1.95, 1.11, 7.95], [1.95, 3.88, 7.95], [2.77, 5.63, 8.13], [2.77, 9.32, 8.13], [3.24, 2.49, 8.48], [3.5, 7.48, 8.53], [4.42, 0.7, 8.94], [4.42, 4.29, 8.94], [2.53, 9.38, 10.16], [2.53, 5.58, 10.16], [3.37, 2.49, 10.53], [3.56, 7.48, 10.55], [4.14, 4.32, 10.86], [4.14, 0.66, 10.86], [4.94, 8.84, 11.1], [4.94, 6.11, 11.1], [0.56, 1.13, 11.5], [0.56, 3.86, 11.5], [1.36, 5.65, 11.73], [1.36, 9.3, 11.73], [1.94, 2.49, 11.95], [2.13, 7.48, 12.03], [3.0, 0.62, 12.36], [3.0, 4.36, 12.36], [1.18, 9.35, 13.66], [1.18, 5.61, 13.66], [2.04, 2.49, 13.99], [2.24, 7.48, 14.07], [2.81, 4.32, 14.29], [2.81, 0.67, 14.29], [3.59, 8.84, 14.59], [3.59, 6.12, 14.59], [4.44, 1.13, 14.91], [4.44, 3.85, 14.91], [0.03, 5.65, 15.21], [0.03, 9.3, 15.21], [0.6, 2.49, 15.44], [0.79, 7.48, 15.51], [1.66, 0.62, 15.84], [1.66, 4.36, 15.84], [5.04, 9.35, 17.14], [5.04, 5.61, 17.14], [0.7, 2.49, 17.47], [0.9, 7.48, 17.55], [1.47, 4.32, 17.77], [1.47, 0.67, 17.77], [2.25, 8.84, 18.07], [2.25, 6.12, 18.07], [3.1, 1.13, 18.4], [3.1, 3.85, 18.4], [3.89, 5.65, 18.7], [3.89, 9.3, 18.7], [4.46, 2.49, 18.92], [4.65, 7.48, 18.99], [0.32, 0.62, 19.33], [0.32, 4.36, 19.33], [3.7, 9.35, 20.62], [3.7, 5.61, 20.62], [4.56, 2.49, 20.96], [4.76, 7.48, 21.03], [0.14, 4.3, 21.25], [0.12, 0.68, 21.26], [0.91, 8.85, 21.56], [0.93, 6.11, 21.54], [1.76, 1.14, 21.87], [1.78, 3.85, 21.86], [2.55, 5.65, 22.15], [2.53, 9.32, 22.17], [3.13, 2.5, 22.41], [3.28, 7.46, 22.5], [4.17, 0.67, 22.81], [4.22, 4.34, 22.81], [2.36, 9.41, 24.06], [2.35, 5.44, 24.1], [3.22, 2.59, 24.48], [3.46, 7.49, 24.54], [3.93, 4.42, 24.73], [3.97, 0.66, 24.77], [4.75, 8.89, 24.99], [4.88, 6.09, 24.73], [0.41, 1.19, 25.29], [0.27, 3.79, 25.76], [1.2, 5.76, 25.65], [1.22, 9.34, 25.61], [1.8, 2.49, 25.79], [1.79, 7.5, 25.76], [2.78, 0.55, 26.32], [3.12, 4.91, 26.45], [3.75, 4.89, 45.07], [0.98, 2.35, 44.9], [2.42, 1.09, 44.18], [4.95, 3.65, 43.97], [3.36, 2.57, 43.29], [1.17, 9.91, 43.1], [3.74, 9.94, 42.49], [0.67, 2.6, 42.18], [2.36, 3.72, 41.6], [4.91, 1.11, 41.24], [3.15, 2.1, 40.68], [1.05, 4.73, 40.3], [3.63, 4.72, 39.94], [0.49, 2.07, 39.49], [2.34, 1.08, 38.97], [4.94, 3.75, 38.62], [3.11, 2.74, 38.08], [1.05, 0.11, 37.58], [3.65, 0.11, 37.4], [0.51, 2.74, 36.9], [2.34, 3.75, 36.37], [4.94, 1.08, 36.02], [3.09, 2.07, 35.49], [1.04, 4.71, 34.99], [3.64, 4.71, 34.8], [0.49, 2.07, 34.29], [2.34, 1.08, 33.77], [4.94, 3.75, 33.42], [3.11, 2.74, 32.88], [1.1, 0.05, 32.47], [3.67, 0.11, 32.08], [0.46, 2.78, 31.6], [2.33, 3.74, 31.17], [4.73, 1.24, 30.73], [2.97, 2.17, 30.14], [1.36, 4.94, 29.92], [3.91, 4.85, 29.33], [0.32, 2.21, 28.69], [2.07, 1.06, 28.4], [4.59, 3.75, 27.75], [2.87, 2.7, 27.55], [0.81, 9.56, 27.46], [3.75, 9.88, 45.07], [0.98, 7.34, 44.9], [2.42, 6.08, 44.18], [4.95, 8.64, 43.97], [3.36, 7.56, 43.29], [1.17, 4.93, 43.1], [3.74, 4.96, 42.49], [0.67, 7.59, 42.18], [2.36, 8.7, 41.6], [4.91, 6.09, 41.24], [3.15, 7.08, 40.68], [1.05, 9.71, 40.3], [3.63, 9.7, 39.94], [0.49, 7.06, 39.49], [2.34, 6.07, 38.97], [4.94, 8.73, 38.62], [3.11, 7.72, 38.08], [1.05, 5.09, 37.58], [3.65, 5.09, 37.4], [0.51, 7.72, 36.9], [2.34, 8.73, 36.37], [4.94, 6.07, 36.02], [3.09, 7.05, 35.49], [1.04, 9.69, 34.99], [3.64, 9.69, 34.8], [0.49, 7.06, 34.29], [2.34, 6.07, 33.77], [4.94, 8.73, 33.42], [3.11, 7.72, 32.88], [1.06, 5.05, 32.45], [3.69, 5.09, 32.1], [0.59, 7.66, 31.81], [2.23, 8.7, 31.11], [5.1, 6.02, 30.83], [3.61, 7.32, 30.17], [0.91, -0.01, 29.97], [3.46, 9.82, 29.39], [1.13, 7.4, 29.41], [2.48, 6.14, 28.47], [4.81, 8.5, 28.65], [3.7, 7.41, 27.53], [0.78, 5.53, 27.47]], "largest_force_eV_per_A": 0.015}, "notes_on_the_results": {"warnings": ["HfO₂'s bare levels, and so the dipole, are those of its partly filled plane, and may be far from a real surface's. So may the line-up, where the crystals hardly bond."]}, "run_times": ["structure search with the learned potential PET-MAD and D3 (180 atoms): 444 s on 16 vCPUs (Intel Xeon).", "r²SCAN+rVV10 potentials and edges of a bulk crystal in our DFT code, 2 runs (12 to 16 atoms): 10 to 15 s each on 16 vCPUs (Intel Xeon).", "HSE06 band edges of a bulk crystal in our DFT code, 2 runs (12 to 16 atoms): 11 to 21 s each on 16 vCPUs (AMD EPYC, Intel Xeon).", "r²SCAN+rVV10 relaxation of a slab in our DFT code, 3 runs (84 to 180 atoms): 61 to 1,019 s each on 16 vCPUs (AMD EPYC).", "r²SCAN+rVV10 single point of a slab in our DFT code, 3 runs (84 to 180 atoms): 35 to 208 s each on 16 vCPUs (AMD EPYC, Intel Xeon)."]}